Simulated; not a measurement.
{"material": "Cmcm TiSi₂(010) on R-3c ScBO₃(10-14)", "family": "metals on semiconductors and insulators", "design": {"substrate": "ScBO3", "film": "TiSi2 Cmcm", "fit": 1}, "method": "One abrupt interface between two stoichiometric slabs in vacuum, at 0 K, with the film strained to the substrate. Indices are on the axes of each space group's standard setting. Each crystal was relaxed beforehand in r²SCAN+rVV10 in VASP. The learned potential PET-MAD ranked its faces and endings, and with D3 chose the arrangement, and but for magnetic metals and some other magnets set the film's thinning and inner displacements and each slab's far face, which DFT holds as they are. r²SCAN+rVV10 in our DFT code (PAW, 480 eV, dipole correction) relaxed up to 6 Å on each side of the interface, and the same atoms of each slab alone, for up to three pairs of endings. The values are those of the pair with the highest work of separation less the cost of its two cuts, which is the potential's less what the bare slabs gain in DFT. Band edges are those of the unstrained bulk crystals in HSE06, plus any spin–orbit shift from r²SCAN in VASP, lined up by the atoms' potentials in each slab's middle, and followed to the interface along any field there.", "check_against_measurements": {"summary": "The barriers were compared with published measurements on 249 pairs, whatever face was measured and with a pair's two barriers related by its measured gap, and were 0.45 eV off for electrons and 0.53 for holes (root mean square), with the largest misses on wide gaps. Their differences between two substrates under one metal beat predicting none, though for electrons only narrowly without the gaps of over 5 eV, but those between two metals on one substrate didn't: they were 0.44 eV off against 0.38, though 70% of those measured at 0.2 eV or more had the right sign. The works were compared with those of 62 pairs, mostly from liquid drops on ceramics or glass and then raised by 28% (the median by which the solid metals' calculated surface energies exceed their liquids' measured surface tensions), and were 0.76 J/m² too high on average, most of all on nitrides, SiC and diamond, and their differences were worse than predicting none (1.04 against 0.54 J/m²). The dipole is unchecked. Where two metals' barriers were calculated to differ by 0.65 eV or more, the measured difference was typically a third of that, so a ranking of metals is the calculation's, and may not hold in real contacts. The 25 electron barriers that were calculated at 0.6 eV or less, with 1.5 eV or more for holes, were 0.5 eV too low on average. About a fifth of the library was added after this comparison: most of its magnets, ordered alloys and semimetals, every crystal of over 24 atoms, and those with Pr, Nd or a noble gas. Eleven electron barriers with those metals, seven of them Cr's, were then 0.77 eV off, or 0.43 without Cr on BN, which was 2.2 eV too low. Three more were stopped unfinished.", "properties": {"electron barrier": {"bar": "missed, with an error in a change of substrate of 0.63 eV, against a bar of 0.40 and 1.31 for predicting no change", "least_change_taken_as_resolved": "0.65 eV"}, "hole barrier": {"bar": "missed, with an error in a change of substrate of 0.80 eV, against a bar of 0.40 and 1.71 for predicting no change", "least_change_taken_as_resolved": "0.8 eV"}}, "failed": {"a barrier's change between two metals on one substrate": "an error of 0.44 eV, against a bar of 0.40 and 0.38 for predicting no change", "work of separation": "an error in a change of 1.04 J/m², against a bar of 0.45 and 0.54 for predicting no change"}}, "known_limit": "Against measurements of liquid metals on crystals with a gap, this method's works of separation did worse than predicting no change. They are those of ideal, clean faces, and can be many times the measured ones, above all on diamond, SiC and nitrides. Our DFT code often warns that a k-mesh, which is shifted off Γ, lacks the crystal's symmetry. For 107 bulk crystals with that warning, the HSE06 gaps were within 0.1 eV of VASP's. Its effect on the slabs is untested.", "warnings": ["Nothing tests how far the two crystals would react in time, or whether this interface could be grown. Other faces, endings or oxygen contents can give very different values."], "caution": "Some of these results are doubtful; see the notes after them.", "substrate": {"formula": "ScBO3", "space_group": "R-3c", "lattice_lengths_A": [4.764, 4.764, 15.254], "face": "(10-14)", "cells_in_the_ending": 1, "outer_planes_before_relaxing": "O₂, Sc₂B₂O₂ at 0.8 Å, O₂ at 1.6 Å, O₂ at 2.8 Å", "on_the_relaxed_bare_face": "each element's outermost atom lies at a depth of 0.0 Å for O, 0.7 Å for B and 0.8 Å for Sc", "hse06_gap_eV": 6.32, "r2scan_rvv10_gap_without_spin_orbit_coupling_eV": 4.82, "spin_orbit_coupling_included": false, "bare_ionisation_energy_eV": 8.41, "bare_electron_affinity_eV": 2.09}, "film": {"formula": "TiSi2", "space_group": "Cmcm", "lattice_lengths_A": [3.522, 13.501, 3.563], "face": "(010)", "cells_in_the_ending": 1, "outer_planes_before_relaxing": "Ti, Si at 0.6 Å, Si at 2.2 Å, Ti at 2.8 Å", "on_the_relaxed_bare_face": "each element's outermost atom lies at a depth of 0.0 Å for Si and 0.6 Å for Ti", "note": "The lattice lengths are the unstrained crystal's, and the bare levels the strained film's.", "bare_work_function_eV": 4.43}, "fit": "6 cells of TiSi₂(010) on 2 of ScBO₃(10-14), with [10-1] along [1-210], in 71.4 Å² and 212 atoms; the film is strained by −0.2% and −5.0% in the plane and +1.6% along its normal", "values": {"electron_barrier_eV": 1.5, "hole_barrier_eV": 4.81, "work_of_separation_J_per_m2": 1.15, "shortest_distance_across_A": 2.0, "interface_dipole_eV": 0.84}, "standard_errors": {}, "definitions": {"electron_barrier_eV": "The substrate's conduction edge less the Fermi level.", "hole_barrier_eV": "The Fermi level less the substrate's valence edge.", "work_of_separation_J_per_m2": "The energy to part the interface into two relaxed slabs, with the film still strained.", "shortest_distance_across_A": "The shortest distance between an atom of the substrate and one of the film.", "interface_dipole_eV": "How far joining raises the film's levels against the substrate's, from where a common vacuum level puts them."}, "search": ["the learned potential PET-MAD, with D3's dispersion, relaxed 30 placings of 3 pairs of endings, and has a work of separation of 1.59 J/m² for this one", "ScBO₃ ends, before relaxing and in one cell of its face, in O₂, Sc₂B₂O₂ at 0.8 Å, O₂ at 1.6 Å, O₂ at 2.8 Å", "TiSi₂ ends, before relaxing and in one cell of its face, in Ti, Si at 0.6 Å, Si at 2.2 Å, Ti at 2.8 Å"], "other_endings": ["in the same DFT with TiSi₂ ending in Si, Ti at 0.6 Å, Si₂ at 2.6 Å, which ranks 0.40 J/m² behind: electron barrier 1.40 eV, hole barrier 4.92 eV, dipole +0.79 eV and work of separation 0.71 J/m², with a bare work function of 4.27 eV for TiSi₂ and Si–O nearest across (its joined cell's furthest atom, of O, moved 0.95 Å)", "in the same DFT with TiSi₂ ending in Si₂, Ti at 2.0 Å, Si at 2.6 Å, which ranks 0.70 J/m² behind: electron barrier 1.80 eV, hole barrier 4.52 eV, dipole +1.38 eV and work of separation 0.61 J/m², with a bare work function of 5.27 eV for TiSi₂ and Si–O nearest across (its joined cell's furthest atom, of O, moved 0.88 Å)"], "bonding": "shortest distance across 2.00 Å (Ti–O, the film's atom first); contacts within 1.17 times their covalent radii and 0.7 Å of both atoms' shortest: Ti–O 8.4 per nm² at 2.00–2.38 Å, Si–Sc 2.8 per nm² at 3.14–3.22 Å", "structure": {"cell_A": [[4.764, 0.0, 0.0], [0.0, 14.982, 0.0], [0.0, 0.0, 46.08]], "symbols": "O O Sc Sc B B O O O O O O Sc Sc B B O O O O O O Sc Sc B B O O O O O O Sc Sc B B O O O O O O Sc Sc B B O O O O O O Sc Sc B B O O O O O O Sc Sc B B O O O O O O Sc Sc B B O O O O O O Sc Sc B B O O O O O O Sc Sc B B O O O O O O Sc Sc B B O O O O O O Sc Sc B B O O O O O O Sc Sc B B O O O O O O Sc Sc B B O O O O Si Si Ti Si Si Ti Si Si Ti Si Si Ti Si Si Ti Si Si Ti Si Si Ti Si Si Ti Si Si Ti Si Si Ti Si Si Ti Si Si Ti Si Si Ti Si Si Ti Si Si Ti Si Si Ti Si Si Ti Si Si Ti Si Si Ti Si Si Ti Si Si Ti Si Si Ti Si Si Ti Si Si Ti", "substrate_atoms": 140, "positions_from_the_learned_potential_A": [[1.57, 5.29, 7.14], [3.19, 1.55, 7.14], [4.68, 0.56, 7.98], [0.08, 4.3, 7.98], [2.42, 2.4, 7.84], [2.34, 6.15, 7.84], [1.03, 2.39, 7.78], [3.73, 6.14, 7.78], [3.04, 3.33, 8.69], [1.72, 7.08, 8.7], [4.08, 0.82, 9.91], [0.68, 4.57, 9.91], [2.41, 3.57, 10.67], [2.35, 7.32, 10.67], [4.75, 5.46, 10.71], [0.01, 1.71, 10.71], [3.38, 5.46, 10.69], [1.38, 1.71, 10.69], [0.68, 6.33, 11.5], [4.08, 2.58, 11.51], [1.69, 3.86, 12.67], [3.07, 0.11, 12.67], [0.0, 6.61, 13.49], [0.0, 2.86, 13.49], [2.38, 0.99, 13.49], [2.38, 4.74, 13.49], [1.0, 0.99, 13.49], [3.76, 4.74, 13.49], [3.07, 1.87, 14.3], [1.69, 5.61, 14.3], [4.07, 6.89, 15.48], [0.69, 3.14, 15.48], [2.38, 2.15, 16.29], [2.38, 5.89, 16.29], [0.0, 4.02, 16.29], [0.0, 0.27, 16.29], [3.38, 4.02, 16.29], [1.38, 0.27, 16.29], [0.69, 4.9, 17.1], [4.07, 1.15, 17.1], [1.69, 2.43, 18.28], [3.07, 6.17, 18.28], [0.0, 5.18, 19.09], [0.0, 1.43, 19.09], [2.38, 7.05, 19.09], [2.38, 3.3, 19.09], [1.0, 7.05, 19.09], [3.76, 3.3, 19.09], [3.07, 0.44, 19.9], [1.69, 4.18, 19.9], [3.99, 5.5, 21.19], [0.63, 1.69, 21.08], [2.39, 0.65, 21.75], [2.27, 4.43, 21.88], [4.64, 2.56, 21.84], [4.69, 6.32, 22.02], [3.27, 2.58, 21.82], [1.31, 6.35, 22.03], [0.52, 3.47, 22.64], [4.01, 7.14, 22.93], [1.92, 0.8, 23.68], [2.17, 4.52, 24.09], [0.33, 3.62, 24.7], [0.21, 0.17, 24.63], [2.66, 5.44, 24.97], [2.5, 1.65, 24.56], [1.89, 6.48, 25.42], [3.82, 1.95, 24.57], [4.02, 5.33, 25.3], [1.55, 2.1, 25.45], [1.57, 12.78, 7.14], [3.19, 9.04, 7.14], [4.68, 8.05, 7.98], [0.08, 11.79, 7.98], [2.42, 9.89, 7.84], [2.34, 13.64, 7.84], [1.03, 9.88, 7.78], [3.73, 13.63, 7.78], [3.04, 10.82, 8.69], [1.72, 14.57, 8.7], [4.08, 8.31, 9.91], [0.68, 12.06, 9.91], [2.41, 11.06, 10.67], [2.35, 14.81, 10.67], [4.75, 12.95, 10.71], [0.01, 9.2, 10.71], [3.38, 12.95, 10.69], [1.38, 9.21, 10.69], [0.68, 13.82, 11.5], [4.08, 10.08, 11.51], [1.69, 11.35, 12.67], [3.07, 7.6, 12.67], [0.0, 14.1, 13.49], [0.0, 10.35, 13.49], [2.38, 8.48, 13.49], [2.38, 12.23, 13.49], [1.0, 8.48, 13.49], [3.76, 12.23, 13.49], [3.07, 9.36, 14.3], [1.69, 13.1, 14.3], [4.07, 14.38, 15.48], [0.69, 10.63, 15.48], [2.38, 9.64, 16.29], [2.38, 13.38, 16.29], [0.0, 11.51, 16.29], [0.0, 7.76, 16.29], [3.38, 11.51, 16.29], [1.38, 7.76, 16.29], [0.69, 12.39, 17.1], [4.07, 8.64, 17.1], [1.69, 9.92, 18.28], [3.07, 13.66, 18.28], [-0.0, 12.67, 19.09], [-0.0, 8.92, 19.09], [2.38, 14.54, 19.09], [2.38, 10.8, 19.09], [1.0, 14.54, 19.09], [3.76, 10.8, 19.09], [3.07, 7.93, 19.9], [1.69, 11.67, 19.9], [4.07, 12.98, 21.09], [0.7, 9.16, 21.15], [2.39, 8.18, 21.91], [2.42, 11.95, 21.82], [0.02, 10.06, 21.94], [0.04, 13.82, 21.89], [3.41, 10.03, 22.01], [1.41, 13.75, 21.88], [0.7, 11.0, 22.68], [4.18, 14.75, 22.7], [1.72, 8.66, 23.98], [3.17, 12.37, 23.8], [0.02, 11.36, 24.6], [0.16, 7.48, 24.81], [2.57, 13.22, 24.69], [2.39, 9.52, 24.82], [1.21, 13.18, 24.9], [3.78, 9.38, 25.11], [3.37, 14.13, 25.37], [1.76, 10.62, 25.34], [2.72, 10.63, 38.94], [0.33, 10.63, 38.94], [3.9, 11.88, 36.89], [3.9, 9.38, 36.35], [0.33, 13.13, 34.72], [0.33, 10.63, 34.07], [3.9, 11.88, 32.1], [3.92, 9.39, 32.09], [2.71, 10.63, 30.11], [0.33, 10.65, 29.41], [3.95, 11.87, 27.69], [1.57, 11.78, 27.21], [2.72, 0.64, 38.94], [0.33, 0.64, 38.94], [3.9, 1.89, 36.89], [3.9, 14.38, 36.35], [0.33, 3.14, 34.72], [0.33, 0.64, 34.07], [3.89, 1.89, 32.1], [3.88, 14.38, 32.08], [2.65, 0.62, 30.12], [0.25, 0.65, 29.46], [3.87, 1.94, 27.77], [1.48, 1.91, 27.44], [0.33, 13.12, 38.94], [2.71, 13.13, 38.94], [1.52, 14.37, 36.89], [1.52, 11.88, 36.35], [2.71, 0.64, 34.72], [2.71, 13.13, 34.07], [1.5, 14.37, 32.1], [1.51, 11.88, 32.08], [0.3, 13.12, 30.1], [2.67, 13.08, 29.38], [1.36, 14.35, 27.82], [3.72, 14.38, 27.38], [2.72, 5.63, 38.94], [0.33, 5.64, 38.94], [3.9, 6.88, 36.89], [3.9, 4.39, 36.35], [0.33, 8.13, 34.72], [0.33, 5.64, 34.07], [3.93, 6.89, 32.11], [3.91, 4.39, 32.1], [2.74, 5.64, 30.15], [0.37, 5.66, 29.51], [4.06, 6.99, 27.83], [1.68, 6.84, 27.45], [0.33, 3.14, 38.94], [2.71, 3.14, 38.94], [1.52, 4.39, 36.89], [1.52, 1.89, 36.35], [2.71, 5.64, 34.72], [2.71, 3.14, 34.07], [1.53, 4.39, 32.11], [1.51, 1.89, 32.09], [0.33, 3.15, 30.13], [2.72, 3.14, 29.49], [1.54, 4.38, 27.86], [3.93, 4.51, 27.48], [0.33, 8.13, 38.94], [2.71, 8.13, 38.94], [1.52, 9.38, 36.89], [1.52, 6.88, 36.35], [2.71, 10.63, 34.72], [2.71, 8.13, 34.07], [1.54, 9.39, 32.11], [1.54, 6.89, 32.1], [0.38, 8.16, 30.12], [2.78, 8.13, 29.5], [1.53, 9.31, 27.87], [3.91, 9.4, 27.33]], "relaxed_positions_A": [[1.57, 5.29, 7.14], [3.19, 1.55, 7.14], [4.68, 0.56, 7.98], [0.08, 4.3, 7.98], [2.42, 2.4, 7.84], [2.34, 6.15, 7.84], [1.03, 2.39, 7.78], [3.73, 6.14, 7.78], [3.04, 3.33, 8.69], [1.72, 7.08, 8.7], [4.08, 0.82, 9.91], [0.68, 4.57, 9.91], [2.41, 3.57, 10.67], [2.35, 7.32, 10.67], [4.75, 5.46, 10.71], [0.01, 1.71, 10.71], [3.38, 5.46, 10.69], [1.38, 1.71, 10.69], [0.68, 6.33, 11.5], [4.08, 2.58, 11.51], [1.69, 3.86, 12.67], [3.07, 0.11, 12.67], [0.0, 6.61, 13.49], [0.0, 2.86, 13.49], [2.38, 0.99, 13.49], [2.38, 4.74, 13.49], [1.0, 0.99, 13.49], [3.76, 4.74, 13.49], [3.07, 1.87, 14.3], [1.69, 5.61, 14.3], [4.07, 6.89, 15.48], [0.69, 3.14, 15.48], [2.38, 2.15, 16.29], [2.38, 5.89, 16.29], [0.0, 4.02, 16.29], [0.0, 0.27, 16.29], [3.38, 4.02, 16.29], [1.38, 0.27, 16.29], [0.69, 4.9, 17.1], [4.07, 1.15, 17.1], [1.69, 2.43, 18.28], [3.07, 6.17, 18.28], [0.0, 5.18, 19.09], [0.0, 1.43, 19.09], [2.38, 7.05, 19.09], [2.38, 3.3, 19.09], [1.0, 7.05, 19.09], [3.76, 3.3, 19.09], [3.07, 0.44, 19.9], [1.69, 4.18, 19.9], [4.0, 5.49, 21.14], [0.62, 1.7, 21.05], [2.4, 0.64, 21.78], [2.27, 4.43, 21.93], [4.65, 2.57, 21.82], [4.69, 6.33, 21.98], [3.27, 2.58, 21.8], [1.31, 6.36, 21.99], [0.53, 3.46, 22.63], [4.01, 7.15, 22.88], [1.91, 0.81, 23.67], [2.18, 4.53, 24.09], [0.35, 3.61, 24.74], [0.23, 0.19, 24.7], [2.68, 5.46, 24.96], [2.51, 1.65, 24.55], [1.9, 6.5, 25.4], [3.82, 1.96, 24.54], [4.05, 5.37, 25.26], [1.56, 2.08, 25.45], [1.57, 12.78, 7.14], [3.19, 9.04, 7.14], [4.68, 8.05, 7.98], [0.08, 11.79, 7.98], [2.42, 9.89, 7.84], [2.34, 13.64, 7.84], [1.03, 9.88, 7.78], [3.73, 13.63, 7.78], [3.04, 10.82, 8.69], [1.72, 14.57, 8.7], [4.08, 8.31, 9.91], [0.68, 12.06, 9.91], [2.41, 11.06, 10.67], [2.35, 14.81, 10.67], [4.75, 12.95, 10.71], [0.01, 9.2, 10.71], [3.38, 12.95, 10.69], [1.38, 9.21, 10.69], [0.68, 13.82, 11.5], [4.08, 10.08, 11.51], [1.69, 11.35, 12.67], [3.07, 7.6, 12.67], [0.0, 14.1, 13.49], [0.0, 10.35, 13.49], [2.38, 8.48, 13.49], [2.38, 12.23, 13.49], [1.0, 8.48, 13.49], [3.76, 12.23, 13.49], [3.07, 9.36, 14.3], [1.69, 13.1, 14.3], [4.07, 14.38, 15.48], [0.69, 10.63, 15.48], [2.38, 9.64, 16.29], [2.38, 13.38, 16.29], [0.0, 11.51, 16.29], [0.0, 7.76, 16.29], [3.38, 11.51, 16.29], [1.38, 7.76, 16.29], [0.69, 12.39, 17.1], [4.07, 8.64, 17.1], [1.69, 9.92, 18.28], [3.07, 13.66, 18.28], [0.0, 12.67, 19.09], [0.0, 8.92, 19.09], [2.38, 14.54, 19.09], [2.38, 10.8, 19.09], [1.0, 14.54, 19.09], [3.76, 10.8, 19.09], [3.07, 7.93, 19.9], [1.69, 11.67, 19.9], [4.06, 12.98, 21.05], [0.69, 9.19, 21.12], [2.37, 8.2, 21.95], [2.41, 11.95, 21.88], [0.02, 10.08, 21.93], [0.02, 13.83, 21.88], [3.4, 10.04, 21.99], [1.4, 13.76, 21.85], [0.7, 11.0, 22.7], [4.16, 14.75, 22.67], [1.74, 8.66, 23.95], [3.16, 12.38, 23.78], [-0.02, 11.38, 24.69], [0.17, 7.47, 24.81], [2.56, 13.24, 24.67], [2.4, 9.53, 24.8], [1.2, 13.19, 24.88], [3.78, 9.37, 25.11], [3.37, 14.13, 25.36], [1.77, 10.63, 25.31], [2.72, 10.62, 39.05], [0.34, 10.62, 39.04], [3.91, 11.87, 36.99], [3.91, 9.37, 36.45], [0.34, 13.12, 34.82], [0.34, 10.62, 34.17], [3.9, 11.87, 32.16], [3.92, 9.38, 32.15], [2.72, 10.63, 30.14], [0.33, 10.65, 29.41], [3.97, 11.86, 27.7], [1.59, 11.77, 27.2], [2.72, 0.63, 39.05], [0.34, 0.63, 39.04], [3.91, 1.88, 36.99], [3.91, 14.37, 36.45], [0.34, 3.13, 34.82], [0.34, 0.63, 34.17], [3.9, 1.87, 32.16], [3.88, 14.37, 32.14], [2.65, 0.61, 30.16], [0.24, 0.63, 29.45], [3.87, 1.93, 27.72], [1.48, 1.89, 27.44], [0.34, 13.12, 39.05], [2.72, 13.12, 39.04], [1.53, 14.37, 36.99], [1.53, 11.87, 36.45], [2.72, 0.63, 34.82], [2.72, 13.12, 34.17], [1.5, 14.36, 32.16], [1.52, 11.87, 32.14], [0.31, 13.1, 30.15], [2.69, 13.09, 29.37], [1.38, 14.35, 27.83], [3.75, 14.39, 27.36], [2.72, 5.62, 39.05], [0.34, 5.63, 39.04], [3.91, 6.88, 36.99], [3.91, 4.38, 36.45], [0.34, 8.12, 34.82], [0.34, 5.63, 34.17], [3.93, 6.88, 32.17], [3.92, 4.37, 32.16], [2.75, 5.63, 30.18], [0.38, 5.64, 29.51], [4.05, 6.96, 27.87], [1.67, 6.83, 27.44], [0.34, 3.13, 39.05], [2.72, 3.13, 39.04], [1.53, 4.38, 36.99], [1.53, 1.88, 36.45], [2.72, 5.63, 34.82], [2.72, 3.13, 34.17], [1.54, 4.38, 32.17], [1.51, 1.88, 32.16], [0.35, 3.13, 30.18], [2.74, 3.12, 29.48], [1.55, 4.36, 27.86], [3.94, 4.49, 27.47], [0.34, 8.12, 39.05], [2.72, 8.13, 39.04], [1.53, 9.37, 36.99], [1.53, 6.88, 36.45], [2.72, 10.62, 34.82], [2.72, 8.12, 34.17], [1.54, 9.38, 32.16], [1.55, 6.88, 32.16], [0.38, 8.14, 30.16], [2.78, 8.13, 29.51], [1.54, 9.3, 27.89], [3.92, 9.38, 27.33]], "largest_force_eV_per_A": 0.029}, "notes_on_the_results": {"warnings": ["The joined cell has rearranged, moving an atom of O in ScBO₃ by 1.5 Å, and another search could end elsewhere."]}, "run_times": ["structure search with the learned potential PET-MAD and D3 (212 atoms): 426 s on 16 vCPUs (Intel Xeon).", "r²SCAN+rVV10 potentials and edges of a bulk crystal in our DFT code (10 atoms): 5 s on 16 vCPUs (AMD EPYC).", "HSE06 band edges of a bulk crystal in our DFT code (10 atoms): 11 s on 16 vCPUs (Intel Xeon).", "r²SCAN+rVV10 relaxation of a slab in our DFT code, 6 runs (72 to 212 atoms): 60 to 1,066 s each on 16 vCPUs (AMD EPYC).", "r²SCAN+rVV10 single point of a slab in our DFT code, 7 runs (72 to 212 atoms): 42 to 513 s each on 16 vCPUs (AMD EPYC, Intel Xeon).", "r²SCAN+rVV10 relaxation of a slab in our DFT code (212 atoms): 3,337 s on 16 vCPUs (AMD EPYC)."]}